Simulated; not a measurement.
{"title": "A molecule breaks one of a surface atom's bonds (the etchant: H₂O; the proton's relay: none; the surface: amorphous Si₂N₂O with 1.7 NH₂, 3.4 OH and 3.4 NH per nm²; the site: 2; the bond: to *O (a back bond); the atom's end groups: F₂; the atom's bonds to the solid: 2; the earlier steps: 1 × HF)", "sort": "a molecule breaks one of a surface atom's bonds", "series": [{"series": "A molecule breaks one of a surface atom's bonds (the proton's relay: none; the surface: amorphous Si₂N₂O with 1.7 NH₂, 3.4 OH and 3.4 NH per nm²; the site: 2; the bond: to *O (a back bond); the atom's end groups: F₂; the atom's bonds to the solid: 2; the earlier steps: 1 × HF)", "what_changes": "the etchant", "here": "H₂O"}, {"series": "A molecule breaks one of a surface atom's bonds (the etchant: H₂O; the proton's relay: none; the atom's end groups: F₂; the atom's bonds to the solid: 2; the earlier steps: 1 × HF; the kind of bond: one to the solid)", "what_changes": "the surface and its site, and where an atom has unlike bonds the one that breaks", "here": "amorphous Si₂N₂O with 1.7 NH₂, 3.4 OH and 3.4 NH per nm²; site 2; (*O)₂SiF₂; bond to *O (a back bond)"}, {"series": "A molecule breaks one of a surface atom's bonds (the etchant: H₂O; the proton's relay: none; the surface: amorphous Si₂N₂O with 1.7 NH₂, 3.4 OH and 3.4 NH per nm²; the site: 2; the atom's end groups at first: F; the kind of bond: one to the solid; the earlier steps' gas: HF)", "what_changes": "the number of earlier steps on that atom, and where an atom has unlike bonds the one that breaks", "here": "1, (*O)₂SiF₂, bond to *O (a back bond)"}], "method": "The structures were to be converged with r²SCAN+rVV10 on a slab, in VASP 6.6.1, after any search for them with a learned potential.", "no_result": "An earlier step's product didn't relax, or didn't hold together, in DFT. ", "run_times": ["r²SCAN+rVV10 relaxation in VASP, with the learned potential PET-MAD choosing the steps (113 atoms): 473 s on 16 vCPUs (AMD EPYC).", "r²SCAN+rVV10 single point in VASP, after a rough start in RPBE, 3 runs (113 to 115 atoms): 223 to 973 s each on 32 vCPUs (AMD EPYC, Intel Xeon).", "search for the lowest product with the learned potential PET-MAD and D3(BJ) (115 atoms): 600 s on 16 vCPUs (AMD EPYC).", "r²SCAN+rVV10 relaxation in VASP, with the learned potential PET-MAD choosing the steps, 2 runs (113 to 115 atoms): 249 to 368 s each on 32 vCPUs (AMD EPYC).", "r²SCAN+rVV10 relaxation of a molecule in VASP, with the learned potential PET-MAD choosing the steps (2 atoms): 112 s on 8 vCPUs (AMD EPYC).", "r²SCAN+rVV10 single point of a molecule in VASP, after a rough start in RPBE (2 atoms): 94 s on 8 vCPUs (AMD EPYC)."]}